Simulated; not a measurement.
{"formula": "Hf4VRu5", "space_group": "P4/mmm", "property": "plasma frequency and Fermi velocity", "method": {"name": "r²SCAN", "program": "The DFT code and BoltzTraP2 26.3.1", "known_error": "In our tests on 28 metals, its plasma frequencies missed the measured ones by 13% in the median and were mostly too high, most of all in the magnets Fe and FeSn, at 1.7 and 2.6 times the measured."}, "notes": ["BoltzTraP2 interpolated the bands from 11342 irreducible k-points. The sums over the Fermi surface are at 300 K, without spin–orbit coupling. The plasma frequency is Drude's, unscreened. All electrons are taken to have one mean free path λ, which isn't calculated. Correlations that make electrons heavier are left out.", "These are the figures of the magnetic order that is given, and can change much with that order.", "The remaining notes are on the crystal's structure and ground state.", "r²SCAN can give a metal moments that are too large, or that the real one lacks, and can choose the wrong order."], "values": {"plasma_frequency_eV": 2.91, "rms_fermi_velocity_1e5_m_per_s": 4.18, "resistivity_times_mean_free_path_1e-16_ohm_m2": 28.6, "lowest_plasma_frequency_eV": 2.77, "highest_plasma_frequency_eV": 2.98, "resistivity_times_mean_free_path_along_best_axis_1e-16_ohm_m2": 26.7, "resistivity_times_mean_free_path_along_worst_axis_1e-16_ohm_m2": 33.4}, "structure": {"cell": {"a": 3.198, "c": 15.844}, "sites": [["Hf", "2g", 0, 0, 0.1918], ["Hf", "2g", 0, 0, 0.3972], ["V", "1a", 0, 0, 0], ["Ru", "1d", 0.5, 0.5, 0.5], ["Ru", "2h", 0.5, 0.5, 0.0909], ["Ru", "2h", 0.5, 0.5, 0.2953]], "relaxed_in": "r²SCAN", "starting_structure": "a guess, made by putting other elements into a known structure and scaling its cell"}, "ground_state": {"method": "r²SCAN", "program": "dft", "energy_above_hull_meV_per_atom": 44, "magnetic_order": "antiferromagnetic"}, "notes_on_the_results": {"notes": ["The plasma frequency is 2.98 eV in the ab plane and 2.77 along c, with a root mean square of 2.91. On their own k-mesh, these sums have 0.30 states per eV and atom at the Fermi level.", "The resistivity times λ is 26.7 × 10⁻¹⁶ Ω m² in the ab plane and 33.4 along c, with a harmonic mean of 28.6."]}, "run_times": {"this_property": ["r²SCAN single point with band energies, 76 runs (20 atoms, 512 k-points, spin-polarised): from 1.8 min (bands at 160 k-points) to 7.2 min (bands at 315 k-points) on 16 vCPUs, summing to 4.3 h.", "BoltzTraP2, band interpolation and Boltzmann transport, 4 runs (20 atoms): from 6 s (28 bands, 51 irreducible k-points) to 31 s (30 bands, 1,913 irreducible k-points) on 4 vCPUs, summing to 61 s.", "BoltzTraP2, band interpolation and Boltzmann transport, 2 runs (20 atoms, 30 bands): 1.8 min (5,482 irreducible k-points) and 7.9 min (11,342 irreducible k-points) on 32 vCPUs (Intel Xeon).", "Together these used 74 vCPU-hours."]}}